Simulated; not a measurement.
{"formula": "Nb7O13", "space_group": "P-1", "property": "orbital make-up of the electronic states", "method": {"name": "r²SCAN, with Löwdin's projections of the states", "program": "our DFT code", "known_error": "In our tests on 61 crystals, our DFT code and VASP agreed within 0.05 eV on a centre and 1 point on a share nine times in ten, but another choice of orbitals often changes a share by 10 to 60% of itself, and typically moves a centre by 0.1 eV, or by 0.3 for an early metal's d and 0.7 for a metal's p."}, "notes": ["Our DFT code projects the states on free atoms' orbitals, made orthogonal by Löwdin's method, and our own script averages over energy, so counts and shares are approximate.", "A shell's centre is the mean energy of the middle 80% of its filled states, over all its element's atoms, and its marks are the means around their 10% and 90% points. Its count includes its share of the bonds, so a formally empty shell has one too.", "What a shell has below the lowest energy that is counted, as in the 2s bands of N, O and F, is left out, so its count can be short.", "Energies are from the Fermi level, and states are counted down to −12 eV. A shell may have gaps between its marks, so its centre is a mean and needn't be a level. Weight in a distant band can pull a mark far out, and the centre too.", "Densities of states are of both spins, and are converged to about 5%, except beside narrow peaks and in dips. Those at the Fermi level are averaged over about 0.1 eV, so beside a steep edge they take in its tail.", "The rest of the states lies in shells that aren't named, such as most elements' outer s, or in no orbital, as between the atoms. Most metals' empty p shells aren't projected on, so their neighbours' counts and shares take in part of that weight.", "The remaining notes are on the crystal's structure and ground state.", "Without a U, r²SCAN can turn an insulating oxide or halide with moments into a metal.", "r²SCAN can give a metal moments that are too large, or that the real one lacks, and can choose the wrong order."], "values": {"filled_shells": {"Nb 4d": {"electrons_per_atom": 3.0, "centre_eV": -4.92, "lower_mark_eV": -8.2, "upper_mark_eV": -0.6}, "O 2p": {"electrons_per_atom": 4.9, "centre_eV": -6.01, "lower_mark_eV": -8.0, "upper_mark_eV": -4.3}}, "states_at_the_fermi_level_per_eV_per_atom": 0.13, "mean_states_per_eV_per_atom_in_ranges_from_the_fermi_level": {"−1.5 to 0 eV": 0.25, "−0.3 to 0 eV": 0.25, "0 to 0.3 eV": 0.3, "0 to 1.5 eV": 0.55}, "shares_at_the_fermi_level_percent": {"Nb 4d": 83, "O 2p": 14, "the rest": 3}, "states_at_the_fermi_level_per_eV_per_atom_of_its_element": {"Nb 4d": 0.31, "O 2p": 0.027}}, "structure": {"cell": {"a": 5.824, "b": 7.492, "c": 11.685, "alpha": 84.75, "beta": 87.16, "gamma": 68.92}, "sites": [["Nb", "1a", 0, 0, 0], ["Nb", "1c", 0, 0.5, 0], ["Nb", "2i", 0.1385, 0.3239, 0.5429], ["Nb", "2i", 0.1919, 0.4864, 0.3053], ["Nb", "2i", 0.2164, 0.8001, 0.5625], ["Nb", "2i", 0.2607, 0.9641, 0.2911], ["Nb", "2i", 0.3875, 0.7747, 0.8635], ["Nb", "2i", 0.4109, 0.2645, 0.8357], ["O", "2i", 0.0198, 0.4336, 0.8318], ["O", "2i", 0.0913, 0.5921, 0.6101], ["O", "2i", 0.114, 0.719, 0.9462], ["O", "2i", 0.1488, 0.8831, 0.7127], ["O", "2i", 0.167, 0.7385, 0.3799], ["O", "2i", 0.1931, 0.0471, 0.472], ["O", "2i", 0.2277, 0.9024, 0.1304], ["O", "2i", 0.2877, 0.0483, 0.8994], ["O", "2i", 0.3315, 0.2034, 0.2521], ["O", "2i", 0.3648, 0.3322, 0.0168], ["O", "2i", 0.3852, 0.2002, 0.673], ["O", "2i", 0.4471, 0.3404, 0.4435], ["O", "2i", 0.4963, 0.5047, 0.7955]], "relaxed_in": "r²SCAN", "starting_structure": "a guess, made by putting other elements into another crystal's structure, and relaxing or resizing it with learned potentials"}, "ground_state": {"method": "r²SCAN", "program": "our DFT code", "energy_above_hull_meV_per_atom": 63, "magnetic_order": "antiferromagnetic"}, "notes_on_the_results": {"notes": ["Within 1.5 eV of the Fermi level the density of states, per eV and atom and averaged over about 0.1 eV, is highest (0.70) at +0.70 eV. Within 1.5 eV of the Fermi level it is lowest (0.014) at −0.55 eV."]}, "run_times": {"this_property": ["Our DFT code, r²SCAN single point with density of states (80 atoms, 54 k-points, 360-point k-mesh for the density of states, spin-polarised): 88 min on 16 vCPUs (Intel Xeon)."]}}